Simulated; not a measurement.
{"material": "R-3m YOF(0001) on P4₂/mnm MnF₂(100)", "family": "junctions of semiconductors and insulators", "design": {"substrate": "MnF2", "film": "YOF", "fit": 1}, "method": "One abrupt interface between two stoichiometric slabs in vacuum, at 0 K, with the film strained to the substrate. Indices are on the axes of each space group's standard setting. Each crystal was relaxed beforehand in r²SCAN+rVV10 in VASP. The learned potential PET-MAD ranked its faces and endings, and with D3 chose the arrangement, and but for magnetic metals and some other magnets set the film's thinning and inner displacements and each slab's far face, which DFT holds as they are. r²SCAN+rVV10 in our DFT code (PAW, 480 eV, dipole correction) relaxed up to 6 Å on each side of the interface, and the same atoms of each slab alone, for up to three pairs of endings. The values are those of the pair with the highest work of separation less the cost of its two cuts, which is the potential's less what the bare slabs gain in DFT. Band edges are those of the unstrained bulk crystals in HSE06, plus any spin–orbit shift from r²SCAN in VASP, lined up by the atoms' potentials in each slab's middle, and followed to the interface along any field there.", "check_against_measurements": {"summary": "The valence offsets were compared with published measurements on 103 pairs, whatever face was measured, and the conduction offsets on 40, many of them derived from measured gaps. They were 0.91 and 0.93 eV off (root mean square). Half of the valence offsets were within 0.38 eV, but 19 missed by over 1 eV, and the worst by 3.9 eV. Sorted afterwards, those with a face that is said to be made neutral by a partly filled plane, or with a warning of a field, did no better than predicting no change, and those with a gap of over 6 eV were about 1.2 eV off. The work and the dipole are unchecked. About a fifth of the library was added after this comparison: most of its magnets, ordered alloys and semimetals, every crystal of over 24 atoms, and those with Pr, Nd or a noble gas.", "properties": {"valence offset": {"bar": "missed, with a mean error in a change of 0.92 eV, against a bar of 0.35 and 1.76 for predicting no change", "least_change_taken_as_resolved": "0.95 eV"}, "conduction offset": {"bar": "missed, with a mean error in a change of 0.70 eV, against a bar of 0.35 and 1.42 for predicting no change", "least_change_taken_as_resolved": "0.95 eV"}}}, "known_limit": "Our DFT code often warns that a k-mesh, which is shifted off Γ, lacks the crystal's symmetry. For 107 bulk crystals with that warning, the HSE06 gaps were within 0.1 eV of VASP's. Its effect on the slabs is untested.", "warnings": ["HSE06 can miss a magnet's gap by over 1 eV. It makes those of iron(III)'s and chromium(III)'s oxides too wide, and those of manganese(II)'s compounds too narrow.", "Nothing tests how far the two crystals would react in time, or whether this interface could be grown. Other faces, endings or oxygen contents can give very different values."], "caution": "Some of these results are doubtful; see the notes after them.", "substrate": {"formula": "MnF2", "space_group": "P4_2/mnm", "lattice_lengths_A": [4.835, 4.835, 3.29], "face": "(100)", "cells_in_the_ending": 1, "outer_planes_before_relaxing": "F, Mn at 0.9 Å, F at 1.9 Å, F at 2.4 Å", "on_the_relaxed_bare_face": "each element's outermost atom lies at a depth of 0.0 Å for F and 0.9 Å for Mn", "space_group_note": "The group is that without the spins. The cell was relaxed in a magnetic order of lower symmetry.", "hse06_gap_eV": 4.82, "r2scan_rvv10_gap_without_spin_orbit_coupling_eV": 2.88, "spin_orbit_coupling_included": false, "bare_ionisation_energy_eV": 7.56, "bare_electron_affinity_eV": 2.74}, "film": {"formula": "YOF", "space_group": "R-3m", "lattice_lengths_A": [3.786, 3.786, 18.832], "face": "(0001)", "cells_in_the_ending": 1, "outer_planes_before_relaxing": "F, Y at 1.0 Å, O at 1.6 Å", "on_the_relaxed_bare_face": "each element's outermost atom lies at a depth of 0.0 Å for F, 1.0 Å for Y and 1.6 Å for O", "note": "The lattice lengths are the unstrained crystal's, and the bare levels the strained film's.", "hse06_gap_eV": 6.66, "r2scan_rvv10_gap_without_spin_orbit_coupling_eV": 5.47, "spin_orbit_coupling_included": true, "bare_ionisation_energy_eV": 7.48, "bare_electron_affinity_eV": 0.82}, "fit": "5 cells of YOF(0001) on 4 of MnF₂(100), with [10-10] along [001], in 63.6 Å² and 186 atoms; the film is strained by +2.2% and +0.3% in the plane and −1.1% along its normal", "values": {"valence_offset_eV": -1.02, "conduction_offset_eV": 0.82, "work_of_separation_J_per_m2": 0.82, "shortest_distance_across_A": 2.04, "interface_dipole_eV": -1.09, "alignment": "straddling (type I), with the lower conduction edge in MnF₂ and the higher valence edge in MnF₂"}, "standard_errors": {}, "definitions": {"valence_offset_eV": "The film's valence edge less the substrate's.", "conduction_offset_eV": "The film's conduction edge less the substrate's.", "work_of_separation_J_per_m2": "The energy to part the interface into two relaxed slabs, with the film still strained.", "shortest_distance_across_A": "The shortest distance between an atom of the substrate and one of the film.", "interface_dipole_eV": "How far joining raises the film's levels against the substrate's, from where a common vacuum level puts them."}, "search": ["the learned potential PET-MAD, with D3's dispersion, relaxed 32 placings, and has a work of separation of 1.09 J/m² for this one", "MnF₂ ends, before relaxing and in one cell of its face, in F, Mn at 0.9 Å, F at 1.9 Å, F at 2.4 Å", "YOF ends, before relaxing and in one cell of its face, in F, Y at 1.0 Å, O at 1.6 Å", "the potential has no spin, and was given Zn in place of Mn", "in the search, magnetic MnF₂ kept its bulk's structure throughout"], "other_endings": [], "bonding": "shortest distance across 2.04 Å (F–Mn, the film's atom first); contacts within 1.17 times their covalent radii and 0.7 Å of both atoms' shortest: F–Mn 4.7 per nm² at 2.04–2.25 Å, Y–F 4.7 per nm² at 2.29–2.31 Å", "magnetism": ["bulk MnF₂ is antiferromagnetic, with 4.6 µB on Mn, which came lowest from 7 collinear starts in VASP's r²SCAN before it was relaxed, by 15 meV for each magnetic atom; longer and non-collinear orders weren't tried, and the real crystal's may differ", "in our DFT code's spheres, which differ from VASP's, its magnetic atoms nearest the interface have 4.1 to 4.2 µB on Mn, against 4.1 µB on Mn at the bare face; inside the slab they have 4.2 µB on Mn", "MnF₂'s cells are counted as magnetic ones, and its slab's moments needn't cancel", "with spins started as in the bulk, the joined cell has 0.0 µB, and its parts 0.0"], "moments_of_the_structures_atoms_bohr_magnetons": [-0.07, -4.18, -0.02, 0.02, 4.2, 0.03, -0.03, -4.2, -0.03, 0.03, 4.2, 0.03, -0.03, -4.2, -0.03, 0.03, 4.2, 0.03, -0.03, -4.17, -0.03, 0.02, 4.17, 0.06, -0.07, -4.18, -0.02, 0.02, 4.2, 0.03, -0.03, -4.2, -0.03, 0.03, 4.2, 0.03, -0.03, -4.2, -0.03, 0.03, 4.2, 0.03, -0.03, -4.19, -0.02, 0.02, 4.14, 0.05, -0.07, -4.18, -0.02, 0.02, 4.2, 0.03, -0.03, -4.2, -0.03, 0.03, 4.2, 0.03, -0.03, -4.2, -0.03, 0.03, 4.19, 0.03, -0.03, -4.21, -0.03, 0.04, 4.14, 0.07, -0.07, -4.18, -0.02, 0.02, 4.2, 0.03, -0.03, -4.2, -0.03, 0.03, 4.2, 0.03, -0.03, -4.2, -0.03, 0.03, 4.2, 0.03, -0.03, -4.21, -0.03, 0.03, 4.19, 0.06, -0.0, -0.0, 0.0, 0.0, -0.0, 0.0, 0.0, -0.0, 0.0, 0.0, -0.0, 0.0, 0.0, 0.0, 0.0, 0.0, 0.0, 0.03, -0.0, -0.0, 0.0, 0.0, -0.0, 0.0, 0.0, -0.0, 0.0, 0.0, -0.0, 0.0, 0.0, 0.0, -0.0, 0.0, 0.0, 0.04, -0.0, -0.0, 0.0, 0.0, -0.0, 0.0, 0.0, -0.0, 0.0, 0.0, -0.0, 0.0, 0.0, -0.0, 0.0, 0.0, 0.0, 0.01, 0.0, -0.0, 0.0, 0.0, -0.0, 0.0, 0.0, -0.0, 0.0, 0.0, -0.0, 0.0, 0.0, 0.0, 0.0, 0.0, 0.0, 0.02, 0.0, -0.0, 0.0, 0.0, -0.0, 0.0, 0.0, -0.0, 0.0, 0.0, -0.0, 0.0, 0.0, 0.0, -0.0, 0.0, 0.0, 0.03], "structure": {"cell_A": [[-6.579, 0.0, 0.0], [-3.29, -9.671, 0.0], [0.0, 0.0, 50.4]], "symbols": "F Mn F F Mn F F Mn F F Mn F F Mn F F Mn F F Mn F F Mn F F Mn F F Mn F F Mn F F Mn F F Mn F F Mn F F Mn F F Mn F F Mn F F Mn F F Mn F F Mn F F Mn F F Mn F F Mn F F Mn F F Mn F F Mn F F Mn F F Mn F F Mn F F Mn F F Mn F F Mn F F Y O O Y F F Y O O Y F F Y O O Y F F Y O O Y F F Y O O Y F F Y O O Y F F Y O O Y F F Y O O Y F F Y O O Y F F Y O O Y F F Y O O Y F F Y O O Y F F Y O O Y F F Y O O Y F F Y O O Y F", "substrate_atoms": 96, "positions_from_the_learned_potential_A": [[-6.58, -3.37, 6.57], [-4.93, -2.42, 7.52], [-6.58, -1.47, 8.47], [-4.93, -3.89, 8.99], [-0.0, -0.0, 9.94], [-4.93, -0.95, 10.89], [-6.58, -3.37, 11.41], [-4.93, -2.42, 12.36], [-6.58, -1.47, 13.31], [-4.93, -3.89, 13.83], [-0.0, -0.0, 14.78], [-4.93, -0.95, 15.72], [-6.58, -3.37, 16.25], [-4.93, -2.42, 17.19], [-6.58, -1.47, 18.14], [-4.93, -3.89, 18.66], [0.0, 0.0, 19.61], [-4.93, -0.95, 20.56], [-6.58, -3.37, 21.08], [-4.93, -2.42, 22.03], [-6.58, -1.47, 22.98], [-4.93, -3.89, 23.5], [-6.58, -4.84, 24.45], [-4.93, -0.95, 25.39], [-3.29, -3.37, 6.57], [-1.64, -2.42, 7.52], [-3.29, -1.47, 8.47], [-1.64, -3.89, 8.99], [-3.29, -0.0, 9.94], [-1.64, -0.95, 10.89], [-3.29, -3.37, 11.41], [-1.64, -2.42, 12.36], [-3.29, -1.47, 13.31], [-1.64, -3.89, 13.83], [-3.29, -0.0, 14.78], [-1.64, -0.95, 15.72], [-3.29, -3.37, 16.25], [-1.64, -2.42, 17.19], [-3.29, -1.47, 18.14], [-1.64, -3.89, 18.66], [-3.29, 0.0, 19.61], [-1.64, -0.95, 20.56], [-3.29, -3.37, 21.08], [-1.64, -2.42, 22.03], [-3.29, -1.47, 22.98], [-1.64, -3.89, 23.5], [-3.29, -4.84, 24.45], [-1.64, -0.95, 25.39], [-6.58, -8.2, 6.57], [-4.93, -7.25, 7.52], [-6.58, -6.31, 8.47], [-4.93, -8.72, 8.99], [-6.58, -4.84, 9.94], [-4.93, -5.78, 10.89], [-6.58, -8.2, 11.41], [-4.93, -7.25, 12.36], [-6.58, -6.31, 13.31], [-4.93, -8.72, 13.83], [-6.58, -4.84, 14.78], [-4.93, -5.78, 15.72], [-6.58, -8.2, 16.25], [-4.93, -7.25, 17.19], [-6.58, -6.31, 18.14], [-4.93, -8.72, 18.66], [-6.58, -4.84, 19.61], [-4.93, -5.78, 20.56], [-6.58, -8.2, 21.08], [-4.93, -7.25, 22.03], [-6.58, -6.31, 22.98], [-4.93, -8.72, 23.5], [-3.29, 0.0, 24.45], [-4.93, -5.78, 25.39], [-3.29, -8.2, 6.57], [-8.22, -7.25, 7.52], [-3.29, -6.31, 8.47], [-8.22, -8.72, 8.99], [-3.29, -4.84, 9.94], [-8.22, -5.78, 10.89], [-3.29, -8.2, 11.41], [-8.22, -7.25, 12.36], [-3.29, -6.31, 13.31], [-8.22, -8.72, 13.83], [-3.29, -4.84, 14.78], [-8.22, -5.78, 15.72], [-3.29, -8.2, 16.25], [-8.22, -7.25, 17.19], [-3.29, -6.31, 18.14], [-8.22, -8.72, 18.66], [-3.29, -4.84, 19.61], [-8.22, -5.78, 20.56], [-3.29, -8.2, 21.08], [-8.22, -7.25, 22.03], [-3.29, -6.31, 22.98], [-8.22, -8.72, 23.5], [0.0, 0.0, 24.45], [-8.22, -5.78, 25.39], [-1.92, -1.85, 43.83], [-6.33, -9.59, 42.79], [-4.12, -9.59, 42.24], [-6.34, -9.59, 40.55], [-7.43, -7.66, 40.01], [-1.95, -1.85, 38.97], [-4.15, -1.86, 37.61], [-1.96, -1.85, 36.58], [-6.34, -9.59, 36.04], [-1.96, -1.86, 34.32], [-6.34, -9.59, 33.79], [-4.15, -9.59, 32.76], [-6.37, -9.56, 31.38], [-7.48, -7.67, 30.34], [-2.03, -1.83, 29.81], [-4.19, -1.84, 27.99], [-2.01, -1.91, 27.48], [-6.58, -8.82, 26.19], [-5.21, -3.79, 43.83], [-6.33, -1.86, 42.79], [-4.12, -1.86, 42.24], [-6.34, -1.86, 40.55], [-4.14, -9.59, 40.01], [-5.24, -3.79, 38.97], [-7.44, -3.79, 37.61], [-5.25, -3.79, 36.58], [-6.34, -1.85, 36.04], [-5.25, -3.79, 34.32], [-6.34, -1.85, 33.79], [-4.15, -1.85, 32.76], [-6.38, -1.88, 31.38], [-4.2, -9.61, 30.31], [-5.23, -3.82, 29.76], [-7.5, -3.64, 28.14], [-5.2, -3.88, 27.51], [-6.43, -3.37, 25.74], [-5.21, -7.65, 43.83], [-6.33, -5.72, 42.79], [-4.12, -5.72, 42.24], [-6.34, -5.72, 40.55], [-7.43, -3.79, 40.01], [-5.24, -7.66, 38.97], [-7.44, -7.66, 37.61], [-5.25, -7.66, 36.58], [-6.34, -5.72, 36.04], [-5.25, -7.66, 34.32], [-6.34, -5.72, 33.79], [-4.15, -5.72, 32.76], [-6.3, -5.74, 31.38], [-7.45, -3.74, 30.37], [-5.27, -7.68, 29.7], [-7.72, -7.68, 28.17], [-5.16, -7.62, 27.47], [-6.35, -5.77, 27.27], [-8.5, -5.72, 43.83], [-3.04, -3.79, 42.79], [-7.41, -3.79, 42.24], [-3.05, -3.79, 40.55], [-4.14, -1.85, 40.01], [-1.95, -5.72, 38.97], [-4.15, -5.72, 37.61], [-1.96, -5.72, 36.58], [-3.05, -3.79, 36.04], [-1.96, -5.72, 34.32], [-3.05, -3.79, 33.79], [-7.44, -3.79, 32.76], [-3.09, -3.77, 31.4], [-4.19, -1.86, 30.33], [-8.5, -5.66, 29.91], [-4.0, -5.79, 28.1], [-8.48, -5.63, 27.63], [-3.14, -3.77, 26.3], [-8.5, -9.59, 43.83], [-3.04, -7.66, 42.79], [-7.41, -7.66, 42.24], [-3.05, -7.66, 40.55], [-4.14, -5.72, 40.01], [-8.53, -9.59, 38.97], [-4.15, -9.59, 37.61], [-8.54, -9.59, 36.58], [-3.05, -7.66, 36.04], [-8.54, -9.59, 34.32], [-3.05, -7.66, 33.79], [-7.44, -7.66, 32.76], [-3.1, -7.67, 31.35], [-4.15, -5.73, 30.36], [-8.58, -9.65, 29.81], [-0.91, -0.02, 28.03], [-8.55, -9.55, 27.52], [-3.29, -8.3, 26.01]], "relaxed_positions_A": [[-6.58, -3.37, 6.57], [-4.93, -2.42, 7.52], [-6.58, -1.47, 8.47], [-4.93, -3.89, 8.99], [0.0, 0.0, 9.94], [-4.93, -0.95, 10.89], [-6.58, -3.37, 11.41], [-4.93, -2.42, 12.36], [-6.58, -1.47, 13.31], [-4.93, -3.89, 13.83], [0.0, 0.0, 14.78], [-4.93, -0.95, 15.72], [-6.58, -3.37, 16.25], [-4.93, -2.42, 17.19], [-6.58, -1.47, 18.14], [-4.93, -3.89, 18.66], [0.0, 0.0, 19.61], [-4.93, -0.95, 20.55], [-6.6, -3.36, 21.07], [-4.97, -2.42, 22.01], [-6.59, -1.38, 22.95], [-4.88, -3.91, 23.41], [-6.5, -4.88, 24.49], [-5.16, -0.77, 25.54], [-3.29, -3.37, 6.57], [-1.64, -2.42, 7.52], [-3.29, -1.47, 8.47], [-1.64, -3.89, 8.99], [-3.29, 0.0, 9.94], [-1.64, -0.95, 10.89], [-3.29, -3.37, 11.41], [-1.64, -2.42, 12.36], [-3.29, -1.47, 13.31], [-1.64, -3.89, 13.83], [-3.29, 0.0, 14.78], [-1.64, -0.95, 15.72], [-3.29, -3.37, 16.25], [-1.64, -2.42, 17.19], [-3.29, -1.47, 18.14], [-1.64, -3.89, 18.66], [-3.29, 0.0, 19.61], [-1.65, -0.95, 20.56], [-3.28, -3.35, 21.07], [-1.64, -2.41, 22.05], [-3.32, -1.5, 23.0], [-1.6, -3.86, 23.53], [-3.25, -4.81, 24.36], [-1.67, -1.17, 25.38], [-6.58, -8.2, 6.57], [-4.93, -7.25, 7.52], [-6.58, -6.31, 8.47], [-4.93, -8.72, 8.99], [-6.58, -4.84, 9.94], [-4.93, -5.78, 10.89], [-6.58, -8.2, 11.41], [-4.93, -7.25, 12.36], [-6.58, -6.31, 13.31], [-4.93, -8.72, 13.83], [-6.58, -4.84, 14.78], [-4.93, -5.78, 15.72], [-6.58, -8.2, 16.25], [-4.93, -7.25, 17.19], [-6.58, -6.31, 18.14], [-4.93, -8.72, 18.66], [-6.58, -4.84, 19.61], [-4.94, -5.8, 20.56], [-6.56, -8.24, 21.12], [-4.94, -7.23, 22.07], [-6.61, -6.29, 22.96], [-5.08, -8.67, 23.64], [-3.39, -0.12, 24.47], [-4.76, -5.89, 25.19], [-3.29, -8.2, 6.57], [-8.22, -7.25, 7.52], [-3.29, -6.31, 8.47], [-8.22, -8.72, 8.99], [-3.29, -4.84, 9.94], [-8.22, -5.78, 10.89], [-3.29, -8.2, 11.41], [-8.22, -7.25, 12.36], [-3.29, -6.31, 13.31], [-8.22, -8.72, 13.83], [-3.29, -4.84, 14.78], [-8.22, -5.78, 15.72], [-3.29, -8.2, 16.25], [-8.22, -7.25, 17.19], [-3.29, -6.31, 18.14], [-8.22, -8.72, 18.66], [-3.29, -4.84, 19.61], [-8.22, -5.82, 20.53], [-3.33, -8.26, 21.14], [-8.22, -7.29, 22.02], [-3.26, -6.29, 22.89], [-8.25, -8.71, 23.57], [-0.13, 0.07, 24.46], [-8.27, -5.79, 25.36], [-1.91, -1.81, 43.85], [-6.32, -9.55, 42.82], [-4.11, -9.55, 42.26], [-6.33, -9.55, 40.58], [-7.41, -7.62, 40.04], [-1.94, -1.82, 39.0], [-4.14, -1.82, 37.64], [-1.95, -1.82, 36.61], [-6.33, -9.55, 36.07], [-1.95, -1.82, 34.35], [-6.33, -9.55, 33.81], [-4.13, -9.55, 32.79], [-6.35, -9.53, 31.43], [-7.45, -7.6, 30.41], [-2.02, -1.81, 29.87], [-4.21, -1.78, 28.08], [-2.03, -1.85, 27.56], [-6.46, -9.08, 26.41], [-5.2, -3.75, 43.85], [-6.32, -1.82, 42.82], [-4.11, -1.82, 42.26], [-6.33, -1.82, 40.58], [-4.12, -9.55, 40.04], [-5.23, -3.75, 39.0], [-7.43, -3.75, 37.64], [-5.24, -3.75, 36.61], [-6.33, -1.82, 36.07], [-5.24, -3.75, 34.35], [-6.33, -1.82, 33.81], [-4.13, -1.82, 32.79], [-6.36, -1.82, 31.42], [-4.19, -9.58, 30.38], [-5.22, -3.77, 29.84], [-7.47, -3.62, 28.17], [-5.19, -3.82, 27.6], [-6.22, -3.29, 25.74], [-5.2, -7.62, 43.85], [-6.32, -5.69, 42.82], [-4.11, -5.69, 42.26], [-6.33, -5.69, 40.58], [-7.41, -3.75, 40.04], [-5.23, -7.62, 39.0], [-7.43, -7.62, 37.64], [-5.24, -7.62, 36.61], [-6.33, -5.69, 36.07], [-5.24, -7.62, 34.35], [-6.33, -5.69, 33.81], [-4.13, -5.69, 32.79], [-6.3, -5.7, 31.43], [-7.44, -3.71, 30.41], [-5.25, -7.63, 29.78], [-7.59, -7.6, 28.19], [-5.2, -7.58, 27.56], [-6.33, -5.7, 27.01], [-8.49, -5.68, 43.85], [-3.03, -3.75, 42.82], [-7.4, -3.75, 42.26], [-3.04, -3.75, 40.58], [-4.12, -1.82, 40.04], [-1.94, -5.69, 39.0], [-4.14, -5.69, 37.64], [-1.95, -5.69, 36.61], [-3.04, -3.75, 36.07], [-1.95, -5.69, 34.35], [-3.04, -3.75, 33.81], [-7.42, -3.75, 32.79], [-3.07, -3.74, 31.44], [-4.18, -1.81, 30.39], [-8.49, -5.63, 29.92], [-4.03, -5.74, 28.15], [-8.47, -5.6, 27.64], [-3.12, -3.73, 26.44], [-8.49, -9.55, 43.85], [-3.03, -7.62, 42.82], [-7.4, -7.62, 42.26], [-3.04, -7.62, 40.58], [-4.12, -5.69, 40.04], [-8.52, -9.55, 39.0], [-4.14, -9.55, 37.64], [-8.53, -9.55, 36.61], [-3.04, -7.62, 36.07], [-8.53, -9.55, 34.35], [-3.04, -7.62, 33.81], [-7.42, -7.62, 32.79], [-3.07, -7.61, 31.41], [-4.12, -5.69, 30.41], [-8.56, -9.56, 29.89], [-0.89, 0.01, 28.12], [-8.55, -9.47, 27.63], [-3.32, -8.15, 26.19]], "largest_force_eV_per_A": 0.05}, "notes_on_the_results": {"warnings": ["The joined cell has rearranged, moving an atom of F in YOF by 1.7 Å, and another search could end elsewhere.", "The crystals have begun to react or mix, and the values include that. These atoms have lost at least half of their shortest bonds to their own crystal, and are bonded to the other: 1 F of YOF (from Y to Mn)."]}, "run_times": ["structure search with the learned potential PET-MAD and D3 (186 atoms): 404 s on 16 vCPUs (AMD EPYC).", "r²SCAN+rVV10 potentials and edges of a bulk crystal in our DFT code, 2 runs (6 atoms): 6 to 11 s each on 16 vCPUs (AMD EPYC).", "HSE06 band edges of a bulk crystal in our DFT code, 2 runs (6 atoms): 9 to 20 s each on 16 vCPUs (AMD EPYC, Intel Xeon).", "r²SCAN+rVV10 relaxation of a slab in our DFT code, 4 runs (90 to 186 atoms): 184 to 3,914 s each on 16 vCPUs (AMD EPYC, Intel Xeon).", "r²SCAN+rVV10 single point of a slab in our DFT code, 3 runs (90 to 186 atoms): 35 to 361 s each on 16 vCPUs (AMD EPYC, Intel Xeon)."]}